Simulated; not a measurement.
{"formula": "Hf2IrZn", "space_group": "P2_1/m", "property": "plasma frequency and Fermi velocity", "method": {"name": "r²SCAN", "program": "The DFT code and BoltzTraP2 26.3.1", "known_error": "In our tests on 28 metals, its plasma frequencies missed the measured ones by 13% in the median and were mostly too high, most of all in the magnets Fe and FeSn, at 1.7 and 2.6 times the measured."}, "notes": ["BoltzTraP2 interpolated the bands from 1036 irreducible k-points. The sums over the Fermi surface are at 300 K, without spin–orbit coupling. The plasma frequency is Drude's, unscreened. All electrons are taken to have one mean free path λ, which isn't calculated. Correlations that make electrons heavier are left out."], "values": {"plasma_frequency_eV": 3.23, "rms_fermi_velocity_1e5_m_per_s": 4.18, "resistivity_times_mean_free_path_1e-16_ohm_m2": 20.9, "lowest_plasma_frequency_eV": 2.58, "highest_plasma_frequency_eV": 3.7, "resistivity_times_mean_free_path_along_best_axis_1e-16_ohm_m2": 16.5, "resistivity_times_mean_free_path_along_worst_axis_1e-16_ohm_m2": 28.0}, "structure": {"cell": {"a": 5.543, "b": 4.335, "c": 6.661, "beta": 114.58}, "sites": [["Hf", "2e", 0.1927, 0.25, 0.4186], ["Hf", "2e", 0.2374, 0.25, 0.9076], ["Ir", "2e", 0.6534, 0.25, 0.2977], ["Zn", "2e", 0.6854, 0.25, 0.7965]], "relaxed_in": "r²SCAN", "starting_structure": "a guess, made by putting other elements into another crystal's structure, and relaxing or resizing it with learned potentials"}, "ground_state": {"method": "r²SCAN", "program": "dft", "energy_above_hull_meV_per_atom": 0, "magnetic_order": "none"}, "notes_on_the_results": {"notes": ["The plasma frequency is 3.70 eV at 2° from c, 3.30 along b and 2.58 at 2° from the normal to the bc plane, with a root mean square of 3.23. On their own k-mesh, these sums have 0.42 states per eV and atom at the Fermi level.", "The resistivity times λ is 16.5 × 10⁻¹⁶ Ω m² at 3° from c, 21.4 along b and 28.0 at 3° from the normal to the bc plane, with a harmonic mean of 20.9."]}, "run_times": {"this_property": ["r²SCAN single point with band energies, 5 runs (8 atoms, 300 k-points): from 12 s (bands at 144 k-points) to 26 s (bands at 1,036 k-points) on 16 vCPUs (AMD EPYC), summing to 89 s.", "BoltzTraP2, band interpolation and Boltzmann transport, 3 runs (8 atoms, 5 bands): from 5 s (144 irreducible k-points) to 11 s (1,036 irreducible k-points) on 4 vCPUs (AMD EPYC), summing to 22 s.", "Together these used 25 vCPU-minutes."]}}